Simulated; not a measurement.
{"formula": "BaEuCd4", "space_group": "P6/mmm", "property": "plasma frequency and Fermi velocity", "method": {"name": "r²SCAN", "program": "The DFT code and BoltzTraP2 26.3.1", "known_error": "In our tests on 28 metals, its plasma frequencies missed the measured ones by 13% in the median and were mostly too high, most of all in the magnets Fe and FeSn, at 1.7 and 2.6 times the measured."}, "notes": ["BoltzTraP2 interpolated the bands from 1768 irreducible k-points. The sums over the Fermi surface are at 300 K, without spin–orbit coupling, averaged over magnetic domains. The plasma frequency is Drude's, unscreened. All electrons are taken to have one mean free path λ, which isn't calculated. Correlations that make electrons heavier are left out.", "These are the figures of the magnetic order that is given, and can change much with that order.", "The remaining notes are on the crystal's structure and ground state.", "r²SCAN puts Eu's filled 4f levels too high, which narrows the gap of a compound of divalent Eu or closes it, and its volume can be 5% too small.", "r²SCAN can choose the wrong magnetic order in a metal."], "caution": "The crystal's structure or ground state is in some doubt; see the notes after the results.", "structure": {"cell": {"a": 5.11, "c": 7.999}, "sites": [["Ba", "1a", 0, 0, 0], ["Eu", "1b", 0, 0, 0.5], ["Cd", "4h", "1/3", "2/3", 0.2977]], "relaxed_in": "r²SCAN", "starting_structure": "a guess, made by putting other elements into another crystal's structure, and relaxing or resizing it with learned potentials"}, "values": {"plasma_frequency_eV": 2.4, "rms_fermi_velocity_1e5_m_per_s": 3.24, "resistivity_times_mean_free_path_1e-16_ohm_m2": 31.3, "lowest_plasma_frequency_eV": 2.18, "highest_plasma_frequency_eV": 2.51, "resistivity_times_mean_free_path_along_best_axis_1e-16_ohm_m2": 29.9, "resistivity_times_mean_free_path_along_worst_axis_1e-16_ohm_m2": 34.5}, "ground_state": {"method": "r²SCAN", "program": "dft", "energy_above_hull_meV_per_atom": 0, "magnetic_order": "antiferromagnetic"}, "notes_on_the_results": {"notes": ["The plasma frequency is 2.51 eV in the ab plane and 2.18 along c, with a root mean square of 2.40. On their own k-mesh, these sums have 0.63 states per eV and atom at the Fermi level.", "The resistivity times λ is 29.9 × 10⁻¹⁶ Ω m² in the ab plane and 34.5 along c, with a harmonic mean of 31.3.", "The remaining notes are on the crystal's structure and ground state.", "A non-collinear magnetic order, of which none was calculated, is likely to be lower.", "In its magnetic order, a distortion strains the crystal by up to 0.3%, which is averaged out in the structure that is given."]}, "run_times": {"this_property": ["r²SCAN single point with band energies, 11 runs (12 atoms, 300 k-points, spin-polarised): from 41 s (bands at 117 k-points) to 2.1 min (bands at 702 k-points) on 16 vCPUs, summing to 15 min.", "BoltzTraP2, band interpolation and Boltzmann transport, 5 runs (12 atoms): from 4 s (26 bands, 52 irreducible k-points) to 27 s (30 bands, 1,768 irreducible k-points) on 4 vCPUs (AMD EPYC), summing to 55 s.", "Together these used 4.0 vCPU-hours."]}}